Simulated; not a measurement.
{"formula": "KBi3O4Cl2", "space_group": "Cmcm", "property": "band gap", "method": {"name": "HSE06, without phonons or spin–orbit coupling, but for the values that name the coupling", "program": "dft", "known_error": "In our tests on 56 compounds of Tl, Pb or Bi, HSE06 without spin–orbit coupling missed the measured gap by 0.5 eV on average, and was usually too wide."}, "notes": ["HSE06's band edges were sought on its k-mesh, at points where the ground state's bands lie at or near their edges, and where its own levels pointed to a narrower gap. So a place that symmetry doesn't fix is usually taken from those bands, and is only rough.", "The change that spin–orbit coupling makes to the gap is from HSE06 made self-consistent with it.", "In our tests on 16 gaps under 4 eV, HSE06 with the coupling was 0.2 eV narrower than measured on average, and it can be 1 eV narrower in an ionic crystal.", "Coordinates of k are in the reciprocal axes of the conventional cell."], "values": {"band_gap_eV": 3.64, "gap_type": "indirect", "valence_top_at": "near k = (0.2, 0, 0)", "conduction_bottom_at": "Γ", "least_direct_gap_eV": 3.67, "least_direct_gap_at": "Γ", "band_gap_with_spin_orbit_eV": 3.37, "gap_type_with_spin_orbit": "indirect, but nearly direct", "least_direct_gap_with_spin_orbit_eV": 3.39}, "structure": {"cell": {"a": 5.581, "b": 12.748, "c": 11.09}, "sites": [["K", "4c", 0, 0.1185, 0.25], ["Bi", "4c", 0, 0.838, 0.25], ["Bi", "8f", 0, 0.3373, 0.0061], ["O", "16h", 0.2354, 0.2455, 0.6191], ["Cl", "4a", 0, 0, 0], ["Cl", "4c", 0, 0.4861, 0.25]], "relaxed_in": "r²SCAN", "starting_structure": "a guess, made by putting other elements into another crystal's structure, and relaxing or resizing it with learned potentials"}, "ground_state": {"method": "r²SCAN", "program": "dft", "energy_above_hull_meV_per_atom": 0, "band_gap_eV": 3.07, "band_gap_with_spin_orbit_eV": 2.81, "magnetic_order": "none"}, "notes_on_the_results": {"notes": ["At their nearest, the two edges' k-points lie 0.23 Å⁻¹ apart."]}, "run_times": {"this_property": ["HSE06 single point with band energies, 2 runs (20 atoms): 14 s (12 k-points, bands at 1 k-point) and 39 s (24 k-points, bands at 5 k-points) on 16 vCPUs (Intel Xeon).", "HSE06+SOC single point with band energies (20 atoms, 12 k-points, bands at 1 k-point): 24 s on 32 vCPUs (AMD EPYC).", "Together these used 27 vCPU-minutes."]}}